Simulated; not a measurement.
{"formula": "Zr5Mn4Al", "space_group": "Pmmm", "property": "Bader charges", "method": {"name": "r²SCAN, with Bader's analysis of the density", "program": "our DFT code", "known_error": "In our tests on over 100 crystals, our DFT code's and VASP's mean charges of an element differed by 0.01 e in the median, and by about 0.3 e at most, in perchlorates, where our DFT code's match a calculation with all the electrons."}, "notes": ["A Bader charge is not an oxidation state: in a salt it's usually smaller, and in an alloy it also counts how the atoms share the space.", "Our own script averages the atoms' charges, and gives any maximum of the density on a bond between two like atoms of a non-metal or metalloid to those atoms.", "Electrons between the atoms, as in an electride, count as an atom's unless the density has a maximum there.", "The remaining notes are on the crystal's structure and ground state.", "r²SCAN can give a metal moments that are too large, or that the real one lacks, and can choose the wrong order.", "r²SCAN's large moments on Mn made several metals' volumes over 5% too large in our tests."], "caution": "The crystal's structure or ground state is in some doubt; see the notes after the results.", "values": {"mean_charges_e": {"Zr": 0.72, "Mn": -0.68, "Al": -0.88}, "mean_basin_volumes_Å3": {"Zr": 18.0, "Mn": 19.5, "Al": 21.3}}, "structure": {"cell": {"a": 3.072, "b": 4.06, "c": 15.172}, "sites": [["Zr", "1a", 0, 0, 0], ["Zr", "2q", 0, 0, 0.1989], ["Zr", "2q", 0, 0, 0.3991], ["Mn", "2t", 0.5, 0.5, 0.1003], ["Mn", "2t", 0.5, 0.5, 0.2959], ["Al", "1h", 0.5, 0.5, 0.5]], "relaxed_in": "r²SCAN", "starting_structure": "a guess, made by putting other elements into a known structure and scaling its cell"}, "ground_state": {"method": "r²SCAN", "program": "our DFT code", "energy_above_hull_meV_per_atom": 120, "magnetic_order": "antiferromagnetic"}, "notes_on_the_results": {"notes": ["The remaining notes are on the crystal's structure and ground state.", "The crystal's relaxation began in space group P4/mmm with 10 atoms in the primitive cell, and didn't keep that symmetry.", "Another structure of this formula, one built by analogy in space group P4/m, lies 22 meV per atom below the crystal.", "Against the structure on which the magnetic orders were first compared, the lowest one's relaxation strains the crystal by up to 15.9%."]}, "run_times": {"this_property": ["Our DFT code, r²SCAN single point with Bader charges (20 atoms, 240 k-points, spin-polarised): 70 s on 16 vCPUs (AMD EPYC)."]}}